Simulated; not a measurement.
{"series": "Clusters of 6 W atoms", "what_changes": "the substrate", "about": "These values are gathered from the members' own records, and the series may have further members that aren't given here. A pair of members is compared in the methods that have both. The methods disagree on it if two put it in opposite orders, each by more than any stated margin, and it's otherwise too close to tell if one is within that margin. Signs are counted likewise. A percentage is null where the mean size is within the margin. Agreement between methods doesn't show that they're right.", "quantities": [{"quantity": "heaped less flat, for the whole cluster (positive if flat is lower), in eV", "methods_and_checks": ["Slab DFT in our DFT code, on the lowest flat and heaped clusters that a search with learned potentials and DFT found. Each semilocal method relaxed those, and any hybrid's or VASP's values are single points. A positive binding is a gain. One that breaks or much stretches a bond of the slab counts as reacted, and is used only where no other was found, or where most clusters react. A cluster is heaped if an atom sits on top of others, or stands over 1.2 Å above one and clearly further from the slab, so an upright one counts. Any other is called flat, and can be tilted, puckered or even three-dimensional. Either may be a saddle. This method missed our own marks against measurements. In r²SCAN+rVV10, dimers' binding on metals had a median error of 47% (0.09 eV; always guessing the measured median gives 34%), too strong in 6 of 14, with the right sign in 10 of 11 changes over 0.1 eV. Lone atoms' binding, nearly all on metals, had a median error of 26% (0.53 eV; always guessing the measured median gives 15%), too strong in 21 of 26, with the right sign in 48 of 62 changes over 0.1 eV. Whether the flat cluster of six is the lower gave the observed wetting in 50 of 59 pairs, and wrongly said 'wets' in 9 and 'does not wet' in 0, while guessing that metals alone are wetted gets 50. No nitride, silica or passivated face was among these. The search can miss a form's lowest cluster, and the slab, its mesh or a sheet's cell can be too small. A search of twice the effort from another seed, on 25 random pairs whose surface mostly stays intact, ended over 0.1 eV lower for 8 of 129 structures and as much higher for 1 (by at most 1.2 eV, or 11% of that one's binding against free atoms). It found 6 forms that the first hadn't, and missed 3. With a denser mesh (and a metal one layer thicker) or a wider sheet, the binding per atom of 12 clusters of four against free atoms moved by at most 0.09 eV (2%). Heaped less flat moved by at most 0.11 eV (10% of its mean size), but for one case whose new search missed the lowest heap, by 2.0 eV."], "members": [{"member": "Ag(111)", "note": "A reacted structure lies 1.7 eV lower in r²SCAN+rVV10. Its own record lists doubts.", "r²SCAN+rVV10": -1.06, "RPBE": -1.41, "PBEsol": -0.95}, {"member": "Al(111)", "note": "A reacted structure lies 5.2 eV lower in r²SCAN+rVV10. Its own record lists doubts.", "r²SCAN+rVV10": -0.34, "PBEsol": -0.27}, {"member": "Cu(100)", "note": "A reacted structure lies 2.1 eV lower in r²SCAN+rVV10. Its own record lists doubts.", "r²SCAN+rVV10": 0.29, "RPBE": -0.25, "PBEsol": 0.22}, {"member": "Cu(111)", "note": "Its own record lists doubts.", "r²SCAN+rVV10": -0.52, "RPBE": -0.63, "PBEsol": -0.52}, {"member": "Ir(111)", "note": "Its own record lists doubts.", "r²SCAN+rVV10": 0.82, "RPBE": 0.55, "PBEsol": 0.82}, {"member": "Mo(110)", "r²SCAN+rVV10": 2.05, "RPBE": 1.75, "PBEsol": 2.04}, {"member": "Pt(111)", "note": "A reacted structure lies 3.4 eV lower in r²SCAN+rVV10. Its own record lists doubts.", "r²SCAN+rVV10": 0.21, "RPBE": -0.03, "PBEsol": 0.21}, {"member": "Rh(111)", "note": "Its own record lists doubts.", "PBEsol": 0.67, "r²SCAN+rVV10": 0.59, "RPBE": 0.35}, {"member": "Ru(0001)", "note": "Its own record lists doubts.", "r²SCAN+rVV10": 1.07, "RPBE": 0.83, "PBEsol": 1.08}, {"member": "Ta(110)", "r²SCAN+rVV10": 1.79, "RPBE": 1.69, "PBEsol": 1.81}, {"member": "Ti(0001)", "note": "A reacted structure lies 0.5 eV lower in PBEsol. Its own record lists doubts.", "PBEsol": 0.47, "r²SCAN+rVV10": 0.37, "RPBE": 0.4}, {"member": "TiN(111), with a full layer of NH in the places of the next N", "note": "A reacted structure lies 7.1 eV lower in r²SCAN+rVV10. Its own record lists doubts.", "r²SCAN+rVV10": -4.89, "RPBE": -5.24, "PBEsol": -5.27}, {"member": "TiN(111), with a full layer of O in the places of the next N", "note": "Its own record lists doubts.", "r²SCAN+rVV10": -0.8, "RPBE": -0.75, "PBEsol": -0.95}, {"member": "W(110)", "r²SCAN+rVV10": 2.07, "RPBE": 1.69, "PBEsol": 2.03}, {"member": "a free monolayer of MoS₂, with one top S in 16 missing", "note": "Its flat form's atoms differ in height by 1.7 Å, so that form isn't a level layer. Its own record lists doubts.", "r²SCAN+rVV10": -1.52, "PBEsol": -1.72, "rev-vdW-DF2": -1.41, "HSE06+D3(BJ)": -0.98}, {"member": "bare AlN(10-10)", "note": "Its flat form's atoms differ in height by 0.8 Å, so that form isn't a level layer. Its own record lists doubts.", "r²SCAN+rVV10": 0.55, "PBEsol": 0.16, "rev-vdW-DF2": 0.22, "HSE06+D3(BJ)": 0.69}, {"member": "bare C54-TiSi₂(001)", "note": "A reacted structure lies 3.3 eV lower in r²SCAN+rVV10. Its own record lists doubts.", "r²SCAN+rVV10": -0.19, "RPBE": -0.45, "PBEsol": -0.31}, {"member": "bare CoSi₂(111), ending in a Si–Co–Si trilayer", "note": "Its flat form's atoms differ in height by 1.0 Å, so that form isn't a level layer. A reacted structure lies 0.7 eV lower in r²SCAN+rVV10. Its own record lists doubts.", "r²SCAN+rVV10": -0.08, "RPBE": -0.36}, {"member": "bare GaN(10-10)", "note": "Its flat form's atoms differ in height by 1.0 Å, so that form isn't a level layer. Its own record lists doubts.", "r²SCAN+rVV10": 0.27, "PBEsol": -0.09, "rev-vdW-DF2": -0.02, "HSE06+D3(BJ)": 0.55}, {"member": "bare IrO₂(110)", "note": "A reacted structure lies 4.4 eV lower in r²SCAN+rVV10. Its own record lists doubts.", "r²SCAN+rVV10": -0.31, "RPBE": -0.74, "PBEsol": -0.65}, {"member": "bare MgO(100)", "note": "Its flat form's atoms differ in height by 1.1 Å, so that form isn't a level layer. Its own record lists doubts.", "r²SCAN+rVV10": -2.18, "PBEsol": -2.39, "rev-vdW-DF2": -2.38, "HSE06+D3(BJ)": -1.76}, {"member": "bare NiAl(110)", "note": "Its own record lists doubts.", "r²SCAN+rVV10": 0.12, "RPBE": -0.03}, {"member": "bare RuAl(110)", "note": "Its own record lists doubts.", "PBEsol": 0.03, "r²SCAN+rVV10": 0.16, "RPBE": -0.16}, {"member": "bare Si(100), with buckled dimers (p(2×2))", "note": "Its flat form's atoms differ in height by 2.7 Å, so that form isn't a level layer. A reacted structure lies 2.1 eV lower in r²SCAN+rVV10. Its own record lists doubts.", "r²SCAN+rVV10": -1.84, "PBEsol": -1.52, "HSE06+D3(BJ)": -1.45}, {"member": "bare TaC(100)", "note": "Its own record lists doubts.", "r²SCAN+rVV10": 0.63, "RPBE": 0.4, "PBEsol": 0.68}, {"member": "bare TiC(100)", "note": "Its own record lists doubts.", "r²SCAN+rVV10": 1.2, "RPBE": 0.91, "PBEsol": 1.17}, {"member": "bare TiN(100)", "note": "Its own record lists doubts.", "r²SCAN+rVV10": 0.23, "RPBE": -0.39, "PBEsol": 0.31}, {"member": "bare TiN(111), ending in Ti", "note": "Its own record lists doubts.", "PBEsol": 0.89, "r²SCAN+rVV10": 0.91, "RPBE": 0.89}, {"member": "bare WC(0001), ending in W", "note": "Its own record lists doubts.", "r²SCAN+rVV10": 1.12, "RPBE": 0.95, "PBEsol": 1.1}, {"member": "bare ZrN(100)", "note": "Its own record lists doubts.", "r²SCAN+rVV10": -0.88, "RPBE": -1.3, "PBEsol": -0.78}, {"member": "bare cubic TaN(100), distorted", "note": "A reacted structure lies 1.7 eV lower in PBEsol. Its own record lists doubts.", "PBEsol": 0.04}, {"member": "bare hexagonal La₂O₃(0001)", "note": "Its flat form's atoms differ in height by 0.9 Å, so that form isn't a level layer. Its own record lists doubts.", "r²SCAN+rVV10": -0.87, "PBEsol": -0.67, "rev-vdW-DF2": -0.71, "HSE06+D3(BJ)": -0.31}, {"member": "bare monoclinic HfO₂(-111)", "note": "Its own record lists doubts.", "r²SCAN+rVV10": -1.36, "PBEsol": -1.51, "rev-vdW-DF2": -1.38, "HSE06+D3(BJ)": -0.9}, {"member": "bare monoclinic WO₃(001)", "note": "Its flat form's atoms differ in height by 1.6 Å, so that form isn't a level layer. Its own record lists doubts.", "r²SCAN+rVV10": -2.38, "PBEsol": -2.2, "rev-vdW-DF2": -2.43, "HSE06+D3(BJ)": -2.44}, {"member": "bare monoclinic ZrO₂(-111)", "note": "Its own record lists doubts.", "r²SCAN+rVV10": -1.52, "PBEsol": -1.57, "rev-vdW-DF2": -1.36, "HSE06+D3(BJ)": -1.01}, {"member": "bare rutile TiO₂(110)", "note": "Its flat form's atoms differ in height by 1.1 Å, so that form isn't a level layer. Its own record lists doubts.", "r²SCAN+rVV10": -2.29, "PBEsol": -2.29, "rev-vdW-DF2": -2.28, "HSE06+D3(BJ)": -2.0}, {"member": "bare tetragonal W₂N(001), of the β-Mo₂N type", "note": "A reacted structure lies 4.2 eV lower in PBEsol. Its own record lists doubts.", "PBEsol": -0.12, "r²SCAN+rVV10": -0.03, "RPBE": -0.41}, {"member": "bare wurtzite ZnO(10-10)", "note": "Its flat form's atoms differ in height by 1.2 Å, so that form isn't a level layer. A reacted structure lies 2.4 eV lower in r²SCAN+rVV10. Its own record lists doubts.", "r²SCAN+rVV10": -0.76, "PBEsol": -1.78, "rev-vdW-DF2": -1.45, "HSE06+D3(BJ)": -0.41}, {"member": "bare α-Al₂O₃(0001)", "note": "Its flat form's atoms differ in height by 1.7 Å, so that form isn't a level layer.", "r²SCAN+rVV10": -0.27, "PBEsol": -0.66, "rev-vdW-DF2": -0.45, "HSE06+D3(BJ)": -0.11}, {"member": "bare α-MoO₃(010)", "note": "Its flat form's atoms differ in height by 1.3 Å, so that form isn't a level layer. Its heaped form reaches 1.2 Å deeper than the flat one, into the surface or a hollow of it, and so isn't a mound on top. A reacted structure lies 3.7 eV lower in r²SCAN+rVV10. Its own record lists doubts.", "r²SCAN+rVV10": -1.65, "PBEsol": -1.66, "rev-vdW-DF2": -1.15, "HSE06+D3(BJ)": -2.98}, {"member": "bare β-Mo₂N(001)", "note": "A reacted structure lies 0.4 eV lower in PBEsol. Its own record lists doubts.", "PBEsol": -0.12, "r²SCAN+rVV10": -0.23, "RPBE": -0.23}, {"member": "bare β-Si₃N₄(0001)", "note": "Its flat form's atoms differ in height by 1.6 Å, so that form isn't a level layer. Its own record lists doubts.", "r²SCAN+rVV10": -0.47, "PBEsol": -0.55, "rev-vdW-DF2": -0.31, "HSE06+D3(BJ)": -0.65}, {"member": "bare θ-TaN(0001), ending in Ta", "note": "Its own record lists doubts.", "PBEsol": 0.77, "r²SCAN+rVV10": 0.92, "RPBE": 0.7}, {"member": "graphene", "note": "In PBEsol its lone adatom is another, from a wider search.", "r²SCAN+rVV10": -3.81, "PBEsol": -3.52, "rev-vdW-DF2": -3.51}, {"member": "hydroxylated monoclinic HfO₂(-111), with 2.3 terminal OH and 2.3 bridging OH per nm²", "note": "Its flat form's atoms differ in height by 0.9 Å, so that form isn't a level layer. A reacted structure lies 1.5 eV lower in r²SCAN+rVV10. Its own record lists doubts.", "r²SCAN+rVV10": -2.9, "PBEsol": -3.01, "rev-vdW-DF2": -2.79, "HSE06+D3(BJ)": -2.73}, {"member": "monolayer 1T-HfS₂", "note": "Its flat form's atoms differ in height by 1.5 Å, so that form isn't a level layer. A reacted structure lies 1.7 eV lower in r²SCAN+rVV10. Its own record lists doubts.", "r²SCAN+rVV10": -2.91, "PBEsol": -2.93, "rev-vdW-DF2": -2.86, "HSE06+D3(BJ)": -2.73}, {"member": "monolayer 1T-PtSe₂", "note": "Its flat form's atoms differ in height by 1.0 Å, so that form isn't a level layer. A reacted structure lies 10.3 eV lower in r²SCAN+rVV10. Its own record lists doubts.", "r²SCAN+rVV10": -3.25, "PBEsol": -3.43, "rev-vdW-DF2": -3.02, "HSE06+D3(BJ)": -2.78}, {"member": "monolayer MoSe₂", "note": "Its own record lists doubts.", "r²SCAN+rVV10": -3.02, "PBEsol": -3.27, "rev-vdW-DF2": -2.78, "HSE06+D3(BJ)": -2.54}, {"member": "monolayer MoS₂", "note": "A reacted structure lies 2.2 eV lower in r²SCAN+rVV10. Its own record lists doubts.", "r²SCAN+rVV10": -3.32, "PBEsol": -3.6, "rev-vdW-DF2": -3.02, "HSE06+D3(BJ)": -2.9}, {"member": "monolayer MoTe₂", "note": "A reacted structure lies 11.7 eV lower in r²SCAN+rVV10. Its own record lists doubts.", "r²SCAN+rVV10": -2.85, "PBEsol": -3.04, "rev-vdW-DF2": -2.59, "HSE06+D3(BJ)": -2.43}, {"member": "monolayer WSe₂", "note": "Its own record lists doubts.", "r²SCAN+rVV10": -3.0, "PBEsol": -3.25, "rev-vdW-DF2": -2.75, "HSE06+D3(BJ)": -2.53}, {"member": "monolayer WS₂", "note": "Its own record lists doubts.", "r²SCAN+rVV10": -3.28, "PBEsol": -3.57, "rev-vdW-DF2": -2.98, "HSE06+D3(BJ)": -2.88}, {"member": "monolayer h-BN", "note": "In rev-vdW-DF2 a structure is from another search. Its own record lists doubts.", "r²SCAN+rVV10": -3.41, "PBEsol": -3.35, "rev-vdW-DF2": -3.43, "HSE06+D3(BJ)": -3.09}, {"member": "θ-TaN(0001), with a full layer of NH in the places of the next N", "note": "A reacted structure lies 8.5 eV lower in PBEsol. Its own record lists doubts.", "PBEsol": -5.63, "r²SCAN+rVV10": -5.14}], "agreement": {"margin": 0.05, "PBEsol against r²SCAN+rVV10": {"on_each_member's_sign": {"agree": 48, "disagree": 1, "too_close_to_tell": 2}, "on_each_pair's_order": {"agree": 1208, "disagree": 32, "too_close_to_tell": 35}, "mean_difference": -0.092, "mean_absolute_difference_as_percent_of_the_mean_size": 10.5, "mean_absolute_difference_in_changes_between_members_as_percent_of_their_mean_size": 11.4}, "RPBE against r²SCAN+rVV10": {"on_each_member's_sign": {"agree": 21, "disagree": 3, "too_close_to_tell": 3}, "on_each_pair's_order": {"agree": 321, "disagree": 10, "too_close_to_tell": 20}, "mean_difference": -0.253, "mean_absolute_difference_as_percent_of_the_mean_size": 29.7, "mean_absolute_difference_in_changes_between_members_as_percent_of_their_mean_size": 14.3}, "rev-vdW-DF2 against r²SCAN+rVV10": {"on_each_member's_sign": {"agree": 22, "disagree": 0, "too_close_to_tell": 1}, "on_each_pair's_order": {"agree": 229, "disagree": 11, "too_close_to_tell": 13}, "mean_difference": 0.0591, "mean_absolute_difference_as_percent_of_the_mean_size": 10.3, "mean_absolute_difference_in_changes_between_members_as_percent_of_their_mean_size": 19.7}, "HSE06+D3(BJ) against r²SCAN+rVV10": {"on_each_member's_sign": {"agree": 23, "disagree": 0}, "on_each_pair's_order": {"agree": 225, "disagree": 19, "too_close_to_tell": 9}, "mean_difference": 0.255, "mean_absolute_difference_as_percent_of_the_mean_size": 19.6, "mean_absolute_difference_in_changes_between_members_as_percent_of_their_mean_size": 24.0}}}, {"quantity": "binding per atom, against lone adatoms, in eV", "methods_and_checks": ["Slab DFT in our DFT code, on the lowest flat and heaped clusters that a search with learned potentials and DFT found. Each semilocal method relaxed those, and any hybrid's or VASP's values are single points. A positive binding is a gain. One that breaks or much stretches a bond of the slab counts as reacted, and is used only where no other was found, or where most clusters react. A cluster is heaped if an atom sits on top of others, or stands over 1.2 Å above one and clearly further from the slab, so an upright one counts. Any other is called flat, and can be tilted, puckered or even three-dimensional. Either may be a saddle. This method missed our own marks against measurements. In r²SCAN+rVV10, dimers' binding on metals had a median error of 47% (0.09 eV; always guessing the measured median gives 34%), too strong in 6 of 14, with the right sign in 10 of 11 changes over 0.1 eV. Lone atoms' binding, nearly all on metals, had a median error of 26% (0.53 eV; always guessing the measured median gives 15%), too strong in 21 of 26, with the right sign in 48 of 62 changes over 0.1 eV. Whether the flat cluster of six is the lower gave the observed wetting in 50 of 59 pairs, and wrongly said 'wets' in 9 and 'does not wet' in 0, while guessing that metals alone are wetted gets 50. No nitride, silica or passivated face was among these. The search can miss a form's lowest cluster, and the slab, its mesh or a sheet's cell can be too small. A search of twice the effort from another seed, on 25 random pairs whose surface mostly stays intact, ended over 0.1 eV lower for 8 of 129 structures and as much higher for 1 (by at most 1.2 eV, or 11% of that one's binding against free atoms). It found 6 forms that the first hadn't, and missed 3. With a denser mesh (and a metal one layer thicker) or a wider sheet, the binding per atom of 12 clusters of four against free atoms moved by at most 0.09 eV (2%). Heaped less flat moved by at most 0.11 eV (10% of its mean size), but for one case whose new search missed the lowest heap, by 2.0 eV."], "members": [{"member": "Ag(111)", "note": "A reacted structure lies 1.7 eV lower in r²SCAN+rVV10. Its own record lists doubts.", "r²SCAN+rVV10": 3.04, "RPBE": 3.18, "PBEsol": 3.58}, {"member": "Al(111)", "note": "A reacted structure lies 5.2 eV lower in r²SCAN+rVV10. Its own record lists doubts.", "r²SCAN+rVV10": 2.26, "PBEsol": 2.23}, {"member": "Cu(100)", "note": "A reacted structure lies 2.1 eV lower in r²SCAN+rVV10. Its own record lists doubts.", "r²SCAN+rVV10": 2.47, "RPBE": 2.53, "PBEsol": 2.75}, {"member": "Cu(111)", "note": "Its own record lists doubts.", "r²SCAN+rVV10": 2.74, "RPBE": 2.78, "PBEsol": 3.2}, {"member": "Ir(111)", "note": "Its own record lists doubts.", "r²SCAN+rVV10": 0.39, "RPBE": 0.32, "PBEsol": 0.45}, {"member": "Mo(110)", "r²SCAN+rVV10": 0.71, "RPBE": 0.6, "PBEsol": 0.74}, {"member": "Pt(111)", "note": "A reacted structure lies 3.4 eV lower in r²SCAN+rVV10. Its own record lists doubts.", "r²SCAN+rVV10": 0.47, "RPBE": 0.35, "PBEsol": 0.58}, {"member": "Rh(111)", "note": "Its own record lists doubts.", "RPBE": 0.39}, {"member": "Ru(0001)", "note": "Its own record lists doubts.", "r²SCAN+rVV10": 0.19, "RPBE": 0.16, "PBEsol": 0.24}, {"member": "Ta(110)", "r²SCAN+rVV10": 0.74, "RPBE": 0.63, "PBEsol": 0.81}, {"member": "Ti(0001)", "note": "A reacted structure lies 0.5 eV lower in PBEsol. Its own record lists doubts.", "PBEsol": 0.99, "r²SCAN+rVV10": 1.19, "RPBE": 0.96}, {"member": "TiN(111), with a full layer of F in the places of the next N", "note": "A reacted structure lies 6.3 eV lower in r²SCAN+rVV10. Its own record lists doubts.", "r²SCAN+rVV10": 4.34, "RPBE": 4.37}, {"member": "TiN(111), with a full layer of NH in the places of the next N", "note": "A reacted structure lies 7.1 eV lower in r²SCAN+rVV10. Its own record lists doubts.", "r²SCAN+rVV10": 1.22, "RPBE": 1.22, "PBEsol": 0.9}, {"member": "TiN(111), with a full layer of O in the places of the next N", "note": "Its own record lists doubts.", "r²SCAN+rVV10": 1.44, "RPBE": 1.32, "PBEsol": 1.13}, {"member": "TiN(111), with a full layer of O in the places of the next N, and H on one O in three", "note": "A reacted structure lies 2.8 eV lower in r²SCAN+rVV10. Its own record lists doubts.", "r²SCAN+rVV10": 2.6, "PBEsol": 2.38}, {"member": "W(110)", "r²SCAN+rVV10": 0.53, "RPBE": 0.45, "PBEsol": 0.62}, {"member": "a free monolayer of MoS₂, with one top S in 16 missing", "note": "The lone adatom sits in the cell's one vacancy, so a binding against lone adatoms or smaller clusters sets one cluster on one vacancy against parts that each have their own. It's far weaker than the binding of an atom that arrives over the perfect sheet, and a negative value doesn't mean that the atoms repel. Its flat form's atoms differ in height by 1.7 Å, so that form isn't a level layer. Its own record lists doubts.", "r²SCAN+rVV10": 0.79, "PBEsol": 1.0, "rev-vdW-DF2": 0.96, "HSE06+D3(BJ)": 0.4}, {"member": "bare AlN(10-10)", "note": "Its flat form's atoms differ in height by 0.8 Å, so that form isn't a level layer. Its own record lists doubts.", "r²SCAN+rVV10": 2.47, "PBEsol": 2.66, "rev-vdW-DF2": 2.61, "HSE06+D3(BJ)": 2.38}, {"member": "bare C54-TiSi₂(001)", "note": "A reacted structure lies 3.3 eV lower in r²SCAN+rVV10. Its own record lists doubts.", "r²SCAN+rVV10": 1.43, "RPBE": 1.34, "PBEsol": 1.43}, {"member": "bare CoSi₂(111), ending in a Si–Co–Si trilayer", "note": "Its flat form's atoms differ in height by 1.0 Å, so that form isn't a level layer. A reacted structure lies 0.7 eV lower in r²SCAN+rVV10. Its own record lists doubts.", "r²SCAN+rVV10": -0.89, "RPBE": -0.6}, {"member": "bare GaN(10-10)", "note": "Its flat form's atoms differ in height by 1.0 Å, so that form isn't a level layer. Its own record lists doubts.", "r²SCAN+rVV10": 1.64, "PBEsol": 1.71, "rev-vdW-DF2": 1.46, "HSE06+D3(BJ)": 1.7}, {"member": "bare IrO₂(110)", "note": "A reacted structure lies 4.4 eV lower in r²SCAN+rVV10. Its own record lists doubts.", "r²SCAN+rVV10": 0.28}, {"member": "bare MgO(100)", "note": "Its flat form's atoms differ in height by 1.1 Å, so that form isn't a level layer. Its own record lists doubts.", "r²SCAN+rVV10": 3.54, "PBEsol": 4.21, "rev-vdW-DF2": 3.9, "HSE06+D3(BJ)": 3.12}, {"member": "bare NiAl(110)", "note": "Its own record lists doubts.", "r²SCAN+rVV10": 1.87, "RPBE": 1.91}, {"member": "bare RuAl(110)", "note": "Its own record lists doubts.", "PBEsol": 0.41, "RPBE": 0.49}, {"member": "bare Si(100), with buckled dimers (p(2×2))", "note": "Its flat form's atoms differ in height by 2.7 Å, so that form isn't a level layer. A reacted structure lies 2.1 eV lower in r²SCAN+rVV10. Its own record lists doubts.", "r²SCAN+rVV10": 0.73, "PBEsol": 0.62, "HSE06+D3(BJ)": 0.91}, {"member": "bare TaC(100)", "note": "Its own record lists doubts.", "r²SCAN+rVV10": 2.17, "RPBE": 2.05, "PBEsol": 2.24}, {"member": "bare TiC(100)", "note": "Its own record lists doubts.", "r²SCAN+rVV10": 1.29, "RPBE": 1.24, "PBEsol": 1.35}, {"member": "bare TiN(100)", "note": "Its own record lists doubts.", "r²SCAN+rVV10": 2.63, "RPBE": 2.6, "PBEsol": 2.77}, {"member": "bare TiN(111), ending in Ti", "note": "Its own record lists doubts.", "PBEsol": 1.41, "r²SCAN+rVV10": 1.38, "RPBE": 1.3}, {"member": "bare WC(0001), ending in W", "note": "Its own record lists doubts.", "r²SCAN+rVV10": 0.75, "RPBE": 0.68, "PBEsol": 0.8}, {"member": "bare ZrN(100)", "note": "Its own record lists doubts.", "r²SCAN+rVV10": 2.01, "RPBE": 2.06, "PBEsol": 2.16}, {"member": "bare cubic TaN(100), distorted", "note": "A reacted structure lies 1.7 eV lower in PBEsol. Its own record lists doubts.", "PBEsol": 1.99}, {"member": "bare hexagonal La₂O₃(0001)", "note": "Its flat form's atoms differ in height by 0.9 Å, so that form isn't a level layer. Its own record lists doubts.", "r²SCAN+rVV10": 3.19, "PBEsol": 3.08, "rev-vdW-DF2": 3.08, "HSE06+D3(BJ)": 3.03}, {"member": "bare monoclinic HfO₂(-111)", "note": "Its own record lists doubts.", "r²SCAN+rVV10": 3.17, "PBEsol": 3.52, "rev-vdW-DF2": 3.4, "HSE06+D3(BJ)": 3.08}, {"member": "bare monoclinic WO₃(001)", "note": "In r²SCAN+rVV10 the lone adatom has sunk into the surface, while 5 of the 6 atoms of the cluster that the energies use lie over 1.5 Å higher. So its bindings against lone adatoms include the cost of bringing those up, and don't say how atoms bind when they meet on top of the surface. Its flat form's atoms differ in height by 1.6 Å, so that form isn't a level layer. Its own record lists doubts.", "r²SCAN+rVV10": -0.42, "PBEsol": -0.5, "rev-vdW-DF2": -0.17, "HSE06+D3(BJ)": -0.06}, {"member": "bare monoclinic ZrO₂(-111)", "note": "Its own record lists doubts.", "r²SCAN+rVV10": 3.04, "PBEsol": 2.99, "rev-vdW-DF2": 2.99, "HSE06+D3(BJ)": 2.91}, {"member": "bare rutile TiO₂(110)", "note": "Its flat form's atoms differ in height by 1.1 Å, so that form isn't a level layer. Its own record lists doubts.", "r²SCAN+rVV10": 1.96, "PBEsol": 2.16, "rev-vdW-DF2": 1.97, "HSE06+D3(BJ)": 2.37}, {"member": "bare tetragonal W₂N(001), of the β-Mo₂N type", "note": "A reacted structure lies 4.2 eV lower in PBEsol. Its own record lists doubts.", "PBEsol": 0.97, "r²SCAN+rVV10": 1.0, "RPBE": 0.97}, {"member": "bare wurtzite ZnO(10-10)", "note": "Its flat form's atoms differ in height by 1.2 Å, so that form isn't a level layer. A reacted structure lies 2.4 eV lower in r²SCAN+rVV10. Its own record lists doubts.", "r²SCAN+rVV10": 2.88, "PBEsol": 3.68, "rev-vdW-DF2": 3.33, "HSE06+D3(BJ)": 2.65}, {"member": "bare α-Al₂O₃(0001)", "note": "Its flat form's atoms differ in height by 1.7 Å, so that form isn't a level layer.", "r²SCAN+rVV10": 3.14, "PBEsol": 3.7, "rev-vdW-DF2": 3.46, "HSE06+D3(BJ)": 3.05}, {"member": "bare α-MoO₃(010)", "note": "Its flat form's atoms differ in height by 1.3 Å, so that form isn't a level layer. Its heaped form reaches 1.2 Å deeper than the flat one, into the surface or a hollow of it, and so isn't a mound on top. A reacted structure lies 3.7 eV lower in r²SCAN+rVV10. Its own record lists doubts.", "r²SCAN+rVV10": -0.54, "HSE06+D3(BJ)": -0.71}, {"member": "bare β-Mo₂N(001)", "note": "A reacted structure lies 0.4 eV lower in PBEsol. Its own record lists doubts.", "PBEsol": 0.98, "r²SCAN+rVV10": 1.13, "RPBE": 1.13}, {"member": "bare β-Si₃N₄(0001)", "note": "Its flat form's atoms differ in height by 1.6 Å, so that form isn't a level layer. Its own record lists doubts.", "r²SCAN+rVV10": -0.19, "PBEsol": -0.04, "rev-vdW-DF2": -0.01, "HSE06+D3(BJ)": -0.34}, {"member": "bare θ-TaN(0001), ending in Ta", "note": "Its own record lists doubts.", "PBEsol": 0.82, "r²SCAN+rVV10": 0.7, "RPBE": 0.64}, {"member": "fluorinated α-Al₂O₃(0001), with 15.3 bridging F per nm²", "note": "A reacted structure lies 0.9 eV lower in r²SCAN+rVV10. Its own record lists doubts.", "r²SCAN+rVV10": 4.15, "PBEsol": 5.2, "rev-vdW-DF2": 4.85, "HSE06+D3(BJ)": 3.77}, {"member": "graphene", "note": "In PBEsol its lone adatom is another, from a wider search.", "r²SCAN+rVV10": 4.1, "PBEsol": 4.62, "rev-vdW-DF2": 4.65}, {"member": "hydroxylated monoclinic HfO₂(-111), with 2.3 terminal OH and 2.3 bridging OH per nm²", "note": "Its flat form's atoms differ in height by 0.9 Å, so that form isn't a level layer. A reacted structure lies 1.5 eV lower in r²SCAN+rVV10. Its own record lists doubts.", "r²SCAN+rVV10": 2.94, "PBEsol": 3.28, "rev-vdW-DF2": 3.2, "HSE06+D3(BJ)": 2.82}, {"member": "hydroxylated α-Al₂O₃(0001), with 15.3 bridging OH per nm²", "note": "A reacted structure lies 1.9 eV lower in r²SCAN+rVV10. Its own record lists doubts.", "r²SCAN+rVV10": 3.86, "PBEsol": 4.54, "rev-vdW-DF2": 4.16, "HSE06+D3(BJ)": 3.5}, {"member": "monolayer 1T-HfS₂", "note": "Its flat form's atoms differ in height by 1.5 Å, so that form isn't a level layer. A reacted structure lies 1.7 eV lower in r²SCAN+rVV10. Its own record lists doubts.", "r²SCAN+rVV10": 0.99, "PBEsol": 0.8, "rev-vdW-DF2": 0.93, "HSE06+D3(BJ)": 0.83}, {"member": "monolayer 1T-PtSe₂", "note": "The lone adatom has reacted with the surface and this cluster hasn't, so its bindings against lone adatoms include the cost of undoing that, and don't say how atoms bind when they meet on the intact surface. Its flat form's atoms differ in height by 1.0 Å, so that form isn't a level layer. A reacted structure lies 10.3 eV lower in r²SCAN+rVV10. Its own record lists doubts.", "r²SCAN+rVV10": -1.3, "PBEsol": -0.94, "rev-vdW-DF2": -1.15, "HSE06+D3(BJ)": -1.25}, {"member": "monolayer MoSe₂", "note": "Its own record lists doubts.", "r²SCAN+rVV10": 3.36, "HSE06+D3(BJ)": 3.11}, {"member": "monolayer MoS₂", "note": "A reacted structure lies 2.2 eV lower in r²SCAN+rVV10. Its own record lists doubts.", "r²SCAN+rVV10": 3.22, "HSE06+D3(BJ)": 3.02}, {"member": "monolayer MoTe₂", "note": "In r²SCAN+rVV10 the lone adatom has sunk into the surface, while 6 of the 6 atoms of the cluster that the energies use lie over 1.5 Å higher. So its bindings against lone adatoms include the cost of bringing those up, and don't say how atoms bind when they meet on top of the surface. A reacted structure lies 11.7 eV lower in r²SCAN+rVV10. Its own record lists doubts.", "r²SCAN+rVV10": -0.04, "PBEsol": 0.38, "rev-vdW-DF2": 0.23, "HSE06+D3(BJ)": -0.64}, {"member": "monolayer WSe₂", "note": "Its own record lists doubts.", "r²SCAN+rVV10": 3.63, "HSE06+D3(BJ)": 3.39}, {"member": "monolayer WS₂", "note": "Its own record lists doubts.", "r²SCAN+rVV10": 3.56, "HSE06+D3(BJ)": 3.37}, {"member": "monolayer h-BN", "note": "In rev-vdW-DF2 a structure is from another search. Its own record lists doubts.", "r²SCAN+rVV10": 4.22, "PBEsol": 5.19, "rev-vdW-DF2": 4.88, "HSE06+D3(BJ)": 3.9}, {"member": "α-cristobalite SiO₂(101) with 2.4 OSiMe₃ and 2.4 OH per nm²", "note": "In r²SCAN+rVV10 the lone adatom has sunk into the surface, while 3 of the 6 atoms of the cluster that the energies use lie over 1.5 Å higher. So its bindings against lone adatoms include the cost of bringing those up, and don't say how atoms bind when they meet on top of the surface. A reacted structure lies 3.3 eV lower in r²SCAN+rVV10. Its own record lists doubts.", "r²SCAN+rVV10": 4.12, "PBEsol": 5.2, "rev-vdW-DF2": 4.76, "HSE06+D3(BJ)": 3.8}, {"member": "α-cristobalite SiO₂(101) with 4.9 Cl per nm²", "note": "A reacted structure lies 3.2 eV lower in r²SCAN+rVV10. Its own record lists doubts.", "r²SCAN+rVV10": 4.15, "rev-vdW-DF2": 4.85, "HSE06+D3(BJ)": 3.82}, {"member": "α-cristobalite SiO₂(101) with 4.9 F per nm²", "note": "A reacted structure lies 2.5 eV lower in r²SCAN+rVV10. Its own record lists doubts.", "r²SCAN+rVV10": 4.39, "PBEsol": 5.51}, {"member": "α-cristobalite SiO₂(101) with 4.9 NH₂ per nm²", "note": "A reacted structure lies 1.0 eV lower in r²SCAN+rVV10. Its own record lists doubts.", "r²SCAN+rVV10": 3.87, "PBEsol": 4.43, "rev-vdW-DF2": 4.21, "HSE06+D3(BJ)": 3.58}, {"member": "α-cristobalite SiO₂(101) with 4.9 Si–CH₃ per nm²", "note": "A reacted structure lies 1.8 eV lower in r²SCAN+rVV10. Its own record lists doubts.", "r²SCAN+rVV10": 4.14, "PBEsol": 5.17, "rev-vdW-DF2": 4.81, "HSE06+D3(BJ)": 3.83}, {"member": "α-cristobalite SiO₂(101) with 4.9 single silanols per nm²", "note": "A reacted structure lies 4.2 eV lower in r²SCAN+rVV10. In PBEsol and rev-vdW-DF2 a structure is from another search. Its own record lists doubts.", "r²SCAN+rVV10": 4.27, "rev-vdW-DF2": 4.82, "HSE06+D3(BJ)": 4.12}, {"member": "β-Si₃N₄(10-10) with 4.5 NH₂ and 4.5 NH per nm²", "note": "Its own record lists doubts.", "r²SCAN+rVV10": 4.02, "PBEsol": 4.93, "rev-vdW-DF2": 4.53, "HSE06+D3(BJ)": 3.76}, {"member": "θ-TaN(0001), with a full layer of NH in the places of the next N", "note": "A reacted structure lies 8.5 eV lower in PBEsol. Its own record lists doubts.", "PBEsol": 1.16, "r²SCAN+rVV10": 0.96}]}, {"quantity": "energy per atom over the bulk metal, in eV"}]}